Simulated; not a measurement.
{"formula": "La5Ge3Se", "space_group": "P6_3/mcm", "property": "plasma frequency and Fermi velocity", "method": {"name": "r²SCAN", "program": "The DFT code and BoltzTraP2 26.3.1", "known_error": "In our tests on 28 metals, its plasma frequencies missed the measured ones by 13% in the median and were mostly too high, most of all in the magnets Fe and FeSn, at 1.7 and 2.6 times the measured."}, "notes": ["BoltzTraP2 interpolated the bands from 616 irreducible k-points. The sums over the Fermi surface are at 300 K, without spin–orbit coupling. The plasma frequency is Drude's, unscreened. All electrons are taken to have one mean free path λ, which isn't calculated. Correlations that make electrons heavier are left out.", "These are the figures of the magnetic order that is given, and can change much with that order."], "caution": "The crystal's structure or ground state is in some doubt; see the notes after the results.", "structure": {"cell": {"a": 9.202, "c": 7.15}, "sites": [["La", "4d", "1/3", "2/3", 0], ["La", "6g", 0.2591, 0, 0.25], ["Ge", "6g", 0.6061, 0, 0.25], ["Se", "2b", 0, 0, 0]], "relaxed_in": "r²SCAN", "starting_structure": "a guess, made by putting other elements into another crystal's structure, and relaxing or resizing it with learned potentials"}, "values": {"plasma_frequency_eV": 1.41, "rms_fermi_velocity_1e5_m_per_s": 2.01, "resistivity_times_mean_free_path_1e-16_ohm_m2": 54.5, "lowest_plasma_frequency_eV": 1.31, "highest_plasma_frequency_eV": 1.59, "resistivity_times_mean_free_path_along_best_axis_1e-16_ohm_m2": 40.1, "resistivity_times_mean_free_path_along_worst_axis_1e-16_ohm_m2": 66.4, "spin_polarisation_of_current_percent": 79}, "ground_state": {"method": "r²SCAN", "program": "dft", "energy_above_hull_meV_per_atom": 94, "magnetic_order": "ferromagnetic"}, "notes_on_the_results": {"notes": ["The plasma frequency is 1.31 eV in the ab plane and 1.59 along c, with a root mean square of 1.41.", "The resistivity times λ is 66.4 × 10⁻¹⁶ Ω m² in the ab plane and 40.1 along c, with a harmonic mean of 54.5.", "The mean plasma frequency is 1.33 eV for the majority spin and 0.46 eV for the minority spin, which add in squares. In these sums the two spins have 0.50 and 0.05 states per eV and atom, with root-mean-square velocities of 1.99 and 2.22 × 10⁵ m/s. With one relaxation time, the current's spin polarisation is 79%, in favour of the majority spin.", "The remaining notes are on the crystal's structure and ground state.", "DFT often gives a metal weak moments that the real one lacks, so this one's may not be real."]}, "run_times": {"this_property": ["r²SCAN single point with band energies, 9 runs (18 atoms, 252 k-points, spin-polarised): from 63 s (bands at 98 k-points) to 5.5 min (bands at 616 k-points) on 16 vCPUs, summing to 24 min.", "BoltzTraP2, band interpolation and Boltzmann transport, 5 runs (18 atoms): from 4 s (16 bands, 20 irreducible k-points) to 10 s (17 bands, 616 irreducible k-points) on 4 vCPUs (AMD EPYC), summing to 28 s.", "Together these used 6.5 vCPU-hours."]}}